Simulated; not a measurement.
{"property": "local vibrational modes of a defect", "host": "SiGe, ordered as zinc blende (the real alloy is random)", "formula": "SiGe", "defect": "an interstitial F", "symbol": "F_i", "charge": "-1", "space_group_of_the_host": "F-43m", "series": ["Local modes of an interstitial atom in SiGe, ordered as zinc blende (the real alloy is random)", "Local modes of F_i in SiGe, ordered as zinc blende (the real alloy is random), by charge", "Local modes of F_i(-1) across hosts"], "method": "Every value is calculated by DFT, and not measured, in the plane-wave PAW program VASP 6.6.1, and is in the meta-GGA r²SCAN unless it's under another method's name. The cell has 64 sites, on the lattice of r²SCAN in our DFT code, with a shifted 2×2×2 k-mesh, a cutoff of 500 eV and the PAW files F_GW_new, Ge_d and Si. Its charge has a uniform background, and its forces no correction for that. Each run began with a rough one in PBEsol, from neutral atoms, whose mismatch in charge can set off a BRMIX warning there. The form and spin that it starts from were the lowest at this charge in HSE06, in a search of many sites, shapes and spins in our DFT code, on an earlier build, in which this charge is stable for some Fermi levels. That leaves out states whose carrier spreads into the host's bands. Such a search misses a lower form in about 4% of cases. r²SCAN relaxed that start, and moved the light atom (F#1) by ±0.02 Å along three axes. The other force constants began as the perfect supercell's in r²SCAN, with guessed springs for new bonds. Those that a local mode needs were then calculated, by further moves along it, until at least 95% of it lay along calculated moves. That analysis is by our own code. To compare methods, the GGAs PBEsol and RPBE were each set to relax the defect in that cell, and to move it there along the highest of those modes, up to three (only the highest of a degenerate set), allowing for a small change in their shape. All keep that one lattice. Each method's own would change its values. There is no dispersion term, spin–orbit coupling, temperature or zero-point expansion of the lattice.", "lab_check": "For modes of heavier atoms, r²SCAN passed a check against 45 measured lines in semiconductors, with none in an oxide. It found no mode for one. Its harmonic values of the rest were 2.0% off on average and 9% at worst, and its changes between defects in one host were 8% off, with the right sign in 269 of the 270 that were over 3%. HSE06 was about 2% off, and PBEsol and RPBE 3 to 4% too low. Over both H and heavier atoms, 45 isotope shifts were 4.6% off. Most of the measured lines were read in abstracts, reviews and tables, and no mode in a gap of the host's bands was among them.", "known_error": "No larger cell was tried in this host. In silicon, a cell of this size with this k-mesh mostly gave wavenumbers up to 3% lower than one of 216 sites, and another structure for H beside Pt or Ag. Harder PAW files at 950 eV changed 115 defects' modes by 0.5% on average and 7% at most. Moving every atom changed three defects' by at most 0.2%. A mode near a band's edge can count as local in one cell and not in another, and one can be missed if it's weakly localised, above all in a gap, or if it lies mostly on a displaced neighbour. Under 1,000 cm⁻¹ HSE06's values, which come from its forces, are now and then rough. ", "definitions": "A local mode here lies outside the perfect crystal's phonon bands (over 1% above their top, or in a gap and 2.5% clear of them), and has at least 30% of its kinetic energy on the light atoms and their neighbours. The defect's other atoms may have modes of their own, which are given apart, and only where they were calculated and lie over 2% above the bands. The point group is that of the atoms within about 3 Å of the defect, to 0.05 Å. Modes that it makes degenerate are given as one, at their mean, since the cell's shape and its k-points can split them, and can lower the point group too. Wavenumbers are harmonic unless they're called anharmonic, and are for each element's commonest isotope. Whether a mode shows in infrared absorption or Raman scattering isn't calculated. A light atom's force constants and own wavenumbers are with every other atom held, along its three principal axes, and aren't lines of a spectrum. Its quartiles are those of the wavenumbers among which its kinetic energy along that axis is shared once all atoms move. Inside the host's bands these are rough, since they rest mostly on the perfect crystal's force constants, and are no sharp lines. A small v is a vacancy.", "notes": ["The perfect host's force constants were calculated with the PAW file Ge_d_GW in place of Ge_d.", "A light atom's bond is 1.0% off that of the search, whose cell had 216 sites, so this cell may be too small for it.", "In a cell of 64 sites with one k-point its structure, its electrons or its highest mode changed, so the methods aren't compared there, and HSE06 wasn't run.", "Its values may then still depend on the cell's size and the k-points.", "RPBE has no values, as by our test it relaxed to another structure, or put the unpaired electrons elsewhere."], "structure_in_r²SCAN": {"shape": "One F lies between the sites, with 1 Si at 1.85 Å.", "point_group": "C3v", "atoms_Å": {"F#1": "0.000 0.000 0.000", "Si#2": "1.066 -1.067 1.067", "Ge#3": "2.519 -2.519 2.519", "Ge#4": "-0.171 -2.717 -0.171", "Ge#5": "-0.171 0.171 2.717"}, "largest_force_left_eV/Å": 0.008}, "electrons_in_r²SCAN": {"net_spin_μB": 0, "least_gap_within_one_spin_at_the_k_point_eV": 1.37, "energies_of_other_net_spins_above_it_unrelaxed_eV": {"2 μB": 1.37}}, "top_of_the_host's_phonon_bands_in_r²SCAN": "416 cm⁻¹, from the force constants of a perfect cell of 216 sites.", "local_modes": [{"r²SCAN_wavenumber_cm⁻¹": 333, "degeneracy": 1, "lies": "in the gap between the host's phonon bands, from 244 to 345 cm⁻¹", "motion": "It mainly stretches Si#2–F#1.", "shares_of_its_kinetic_energy": {"F#1": 0.31, "Si#2": 0.28}, "moves_for_a_longest_of_1": {"F#1": "-0.58 0.58 -0.58", "Si#2": "0.45 -0.45 0.45", "Ge#3": "-0.06 0.06 -0.06", "Ge#4": "-0.04 -0.07 -0.04", "Ge#5": "-0.04 0.04 0.07"}, "changes_of_bonds_with_those_moves": {"F#1–Si#2": 1.78}, "direction_of_F#1's_move": "0° from a ⟨111⟩ direction", "isotopes_in_r²SCAN": [{"change": "³⁰Si in place of ²⁸Si at Si#2", "wavenumber_cm⁻¹": 330, "shift_cm⁻¹": -3.1}], "by_method_cm⁻¹": {"r²SCAN": 333, "PBEsol": 292}, "methods'_range_as_%_of_their_mean": 13.2}, {"r²SCAN_wavenumber_cm⁻¹": 271, "degeneracy": 1, "lies": "in the gap between the host's phonon bands, from 244 to 345 cm⁻¹", "shares_of_its_kinetic_energy": {"F#1": 0.43, "Si#2": 0.31, "Ge#3": 0.14}, "moves_for_a_longest_of_1": {"F#1": "-0.58 0.58 -0.57", "Si#2": "-0.40 0.40 -0.40", "Ge#3": "0.16 -0.16 0.16", "Ge#4": "0.06 -0.05 0.06", "Ge#5": "0.06 -0.06 0.05"}, "changes_of_bonds_with_those_moves": {"F#1–Si#2": 0.3}, "direction_of_F#1's_move": "0° from a ⟨111⟩ direction", "isotopes_in_r²SCAN": [{"change": "³⁰Si in place of ²⁸Si at Si#2", "wavenumber_cm⁻¹": 268, "shift_cm⁻¹": -3.0}], "by_method_cm⁻¹": {"r²SCAN": 271, "PBEsol": 262}, "methods'_range_as_%_of_their_mean": 3.5}, {"r²SCAN_wavenumber_cm⁻¹": 262, "degeneracy": 2, "split_in_this_cell_into_cm⁻¹": [263, 262], "lies": "in the gap between the host's phonon bands, from 244 to 345 cm⁻¹", "shares_of_its_kinetic_energy": {"F#1": 0.67, "Ge#4": 0.05, "Ge#5": 0.05}, "by_method_cm⁻¹": {"r²SCAN": 263, "PBEsol": 246}, "methods'_range_as_%_of_their_mean": 6.5}], "light_atoms_in_r²SCAN": [{"atom": "F#1", "neighbours_Å": {"Si#2": 1.847}, "principal_axes": [{"axis": "-0.58 0.58 -0.58", "force_constant_eV/Å²": 6.45, "own_wavenumber_cm⁻¹": 304, "quartiles_cm⁻¹": [270, 270, 330]}, {"axis": "0.48 0.81 0.33", "force_constant_eV/Å²": 4.21, "own_wavenumber_cm⁻¹": 246, "quartiles_cm⁻¹": [230, 260, 260]}, {"axis": "0.66 -0.09 -0.75", "force_constant_eV/Å²": 4.2, "own_wavenumber_cm⁻¹": 245, "quartiles_cm⁻¹": [230, 260, 260]}]}], "bonds_by_method_Å": {"F#1–Si#2": {"r²SCAN": 1.847, "PBEsol": 1.912}}, "host_crystal": {"primitive_cell_Å": ["2.7734 -2.7734 0.0000", "-2.7734 0.0000 -2.7734", "2.7734 2.7734 0.0000"], "supercell_matrices": {"64 sites": [[2, 4, 2], [2, 0, 2], [2, 0, -2]]}}, "run_times": ["r²SCAN relaxation, force constants and local modes, in VASP, in the small cell, on a 2×2×2 k-mesh (65 atoms): 3,403 s on 32 vCPUs (AMD EPYC).", "r²SCAN relaxation and displacements, in VASP, in the small cell (65 atoms): 1,413 s on 16 vCPUs (AMD EPYC).", "PBEsol relaxation and displacements, in VASP, in the small cell, on a 2×2×2 k-mesh (65 atoms): 864 s on 32 vCPUs (Intel Xeon).", "RPBE relaxation and displacements, in VASP, in the small cell, on a 2×2×2 k-mesh (65 atoms): 1,340 s on 32 vCPUs (Intel Xeon).", "r²SCAN single point at another spin, in VASP, in the small cell, on a 2×2×2 k-mesh (65 atoms): 372 s on 32 vCPUs (AMD EPYC)."]}